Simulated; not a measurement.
{"property": "binding of a point defect to a dislocation", "host": "Nb", "host_structure": "bcc", "dislocation": "1/2⟨111⟩ edge dislocation", "burgers_vector": "1/2⟨111⟩, 2.83 Å long", "line": "⟨112⟩", "glide_plane": "{110}", "defect": "Ti in place of Nb", "series": ["Substitutes for Nb, and its vacancy, at the 1/2⟨111⟩ edge dislocation in Nb, by defect", "Ti in place of Nb at the dislocations of Nb, by dislocation", "Substitutional Ti at the 1/2⟨111⟩ edge dislocation in bcc elements, by host"], "definition": "The defect's energy in the perfect crystal less that at its best place found at the core, each over the same cell without it, so that a positive value means attraction. The defect is defined by the atoms added and removed, and may take any shape.", "cell": "A periodic cell of 414 atoms, 8.0 Å long along the line, has two straight dislocations of opposite sign. Each lies 20 Å from the nearest other, and the cell was strained to cancel its mean normal stresses across the line, which leaves shear stresses of up to 0.2 GPa. One dislocation takes the defect.", "method": "Plane-wave PAW DFT in our DFT code, at 0 K, with no vibrations or spin–orbit coupling. Every run has a cutoff of 330 eV (the middle of its fade, and below the program's default for many elements) and Gaussian smearing of 0.25 eV. PBEsol relaxed the structures, at its own lattice. The values in r²SCAN and RPBE are single points on those, scaled to each one's own volume. Each supercell's energy follows our DFT code's search for lower electronic states, magnetic ones included. The reference is a perfect supercell of 216 atoms with the same length along the line. Forces are under 0.02 eV/Å, with the atoms over 11 Å across the line from the defect held, on a 1×1×2 k-mesh that is shifted by a quarter step. Half-shifted meshes of 2×2×8 and 3×3×8 in the two cells, run from the same moments with no new search, change PBEsol's binding by +0.01 eV, which is added to each method's value. They also decide between places within 0.08 eV.", "search": "At the core the learned potential PET-MAD made 47 relaxations, from unlike sites and from random leaps. DFT relaxed 6 structures: the lowest of those and some sites picked for their strain or bonding. The perfect crystal was searched likewise, with 1 in DFT.", "known_errors": "This kind of calculation narrowly missed its check against measurements. r²SCAN gave 9 of 13 bindings within a factor of 1.5 (median error 18%), while H in Al, N in Fe, O in Ta and Ag in Al were 36 to 70% too weak. Differences between like cases had 13 of 16 signs right, but a median error of 53%, where 50% was allowed. That covers only the hosts Al, Fe, Ni, Cu, Ag, Ta and W. In a test with embedded-atom potentials, this cell bound a vacancy 8% more strongly in W and 2% more strongly in Fe than a cell over twice as wide. In 5 DFT repeats, a line at least half as long again changed the binding by 0.015 eV (3%) on average. In 11 random cases, a search twice as wide and from another seed changed none by over 0.03 eV (3%). On nine bindings in Al, Cu, Mo and W, eight of them in smaller cells, r²SCAN in VASP differed by 0.012 eV (2%) on average, and by at most 0.035 eV (9%). On 27 in Al, Nb and Ta it differed by 0.029 eV (4%) on average, and most for Fe, whose moments differed too: by 0.12 eV (14%) in Ta, and by 0.23 eV in Nb, where our DFT code found no binding. In 58 tests of r²SCAN, PBEsol and RPBE on small cells, these settings gave forces within 0.5% of those at 600 eV with the default cores.", "binding_energy_eV": {"PBEsol": 0.3, "r²SCAN": 0.27, "RPBE": 0.25}, "agreement": "All find attraction. They span 0.05 eV, or 18% of their mean size.", "by_place": {"about": "PBEsol's binding at each unlike place that it relaxed, on the relaxations' mesh, plus the finer meshes' change of the best place's binding. So the other rows can be 0.1 eV off.", "columns": ["x from the core's middle (Å)", "y", "the clean site's volume (% over the crystal's)", "nearest atoms", "binding (eV)"], "rows": [[-0.1, -0.7, -3.1, "10 Nb at 2.52–3.05 Å", 0.3], [0.7, -0.7, -3.5, "10 Nb at 2.51–3.10 Å", 0.29], [-1.0, -0.7, -3.5, "10 Nb at 2.51–3.11 Å", 0.29], [-1.8, -0.6, -3.3, "9 Nb at 2.51–3.00 Å", 0.25], [0.4, 1.8, 12.2, "13 Nb at 2.77–3.40 Å", 0.11], [13.4, 0.0, 0.1, "14 Nb at 2.83–3.27 Å", -0.01, "between the dislocations"]]}, "structures_in_PBEsol": {"about": "Of the main states. Atoms are given in Å from the guest, with z along the line, and at the core y normal to {110}. The crystal's nearest neighbours are 2.83 Å apart. A Löwdin charge depends on its basis, and suits only a comparison of the two places.", "clean_core": {"atoms_unlike_the_crystal's_by_common_neighbour_analysis_in_8.02_ang_of_line": {"other": 13}}, "at_the_core": {"ang_from_the_core's_middle": 0.7, "side": "the extra half-plane's (compressed)", "clean_site's_Voronoi_volume_percent_over_the_crystal's": -3.1, "nearest_atoms": "10 Nb at 2.52–3.05 Å", "ang_off_its_site": 0.03, "host_atoms_that_moved_over_0.3_bonds": 0, "Lowdin_charge_e": 0.33, "moment_added_to_the_cell_muB": 0.0, "atoms": ["Ti 0.00 0.00 0.00", "Nb 2.51 0.13 0.14", "Nb -2.51 0.16 -0.11", "Nb 0.88 -2.37 -1.32", "Nb -0.90 -2.35 1.34", "Nb 0.52 2.46 1.37", "Nb -0.57 2.47 -1.36", "Nb -0.83 0.02 -2.75", "Nb 0.83 0.02 2.76", "Nb 1.68 0.05 -2.52", "Nb -1.69 0.07 2.54", "Nb -1.80 -2.31 -1.33", "Nb 1.79 -2.33 1.35", "Nb 2.68 2.57 -1.25", "Nb -2.71 2.60 1.28"]}, "in_the_perfect_crystal": {"nearest_atoms": "14 Nb at 2.84–3.24 Å", "ang_off_its_site": 0.0, "host_atoms_that_moved_over_0.3_bonds": 0, "Lowdin_charge_e": 0.4, "moment_added_to_the_cell_muB": 0.0, "atoms": ["Ti 0.00 0.00 0.00", "Nb 0.95 -2.32 -1.34", "Nb -0.95 -2.32 1.34", "Nb 0.95 2.32 -1.34", "Nb -0.95 2.32 1.34", "Nb -2.84 0.00 -0.01", "Nb 2.84 0.00 0.01", "Nb -0.94 0.00 -2.68", "Nb 0.94 0.00 2.69", "Nb 1.87 0.00 -2.64", "Nb -1.87 0.00 2.64", "Nb -1.87 2.29 -1.32", "Nb 1.87 -2.29 1.32", "Nb -1.87 -2.29 -1.32", "Nb 1.87 2.29 1.33"]}}, "run_times": ["PBEsol relaxation of the host alone in the dipole's cell, with a search for lower electronic states, in our DFT code (414 atoms): 116 s on one H200.", "a search of a defect's sites and shapes, with the learned potential PET-MAD, 2 runs (216 to 414 atoms): 60 to 142 s each on 16 vCPUs (AMD EPYC).", "PBEsol relaxation of the defect in the dipole's cell, with a search for lower electronic states, in our DFT code, 6 runs (414 atoms): 85 to 94 s each on one H100.", "PBEsol single point of the host alone in the dipole's cell, on a finer mesh, in our DFT code (414 atoms): 38 s on one H200.", "PBEsol single point of the defect in the dipole's cell, on a finer mesh, in our DFT code, 3 runs (414 atoms): 35 to 36 s each on one H100.", "r²SCAN single point of the defect in the dipole's cell, with a search for lower electronic states, in our DFT code (414 atoms): 141 s on one H100.", "r²SCAN single point of the host alone in the dipole's cell, with a search for lower electronic states, in our DFT code (414 atoms): 129 s on one H200.", "RPBE single point of the defect in the dipole's cell, with a search for lower electronic states, in our DFT code (414 atoms): 75 s on one H100.", "RPBE single point of the host alone in the dipole's cell, with a search for lower electronic states, in our DFT code (414 atoms): 71 s on one H200.", "PBEsol relaxation of the host alone in the perfect supercell, with a search for lower electronic states, in our DFT code (216 atoms): 700 s on 16 vCPUs (AMD EPYC).", "PBEsol relaxation of the defect in the perfect supercell, with a search for lower electronic states, in our DFT code (216 atoms): 29 s on one H100.", "PBEsol single point of the host alone in the perfect supercell, on a finer mesh, in our DFT code (216 atoms): 21 s on one H100.", "PBEsol single point of the defect in the perfect supercell, on a finer mesh, in our DFT code (216 atoms): 23 s on one H100.", "r²SCAN single point of the defect in the perfect supercell, with a search for lower electronic states, in our DFT code (216 atoms): 48 s on one H100.", "r²SCAN single point of the host alone in the perfect supercell, with a search for lower electronic states, in our DFT code (216 atoms): 1,502 s on 16 vCPUs (AMD EPYC).", "RPBE single point of the defect in the perfect supercell, with a search for lower electronic states, in our DFT code (216 atoms): 28 s on one H100.", "RPBE single point of the host alone in the perfect supercell, with a search for lower electronic states, in our DFT code (216 atoms): 779 s on 16 vCPUs (AMD EPYC)."]}